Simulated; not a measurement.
{"material": "F-43m ZnTe(110) on R-3m RbLuSe₂(10-14)", "family": "junctions of semiconductors and insulators", "design": {"substrate": "RbLuSe2", "film": "ZnTe", "fit": 1}, "method": "One abrupt interface between two stoichiometric slabs in vacuum, at 0 K, with the film strained to the substrate. Indices are on the axes of each space group's standard setting. Each crystal was relaxed beforehand in r²SCAN+rVV10 in VASP. The learned potential PET-MAD ranked its faces and endings, and with D3 chose the arrangement, and but for magnetic metals and some other magnets set the film's thinning and inner displacements and each slab's far face, which DFT holds as they are. r²SCAN+rVV10 in our DFT code (PAW, 480 eV, dipole correction) relaxed up to 6 Å on each side of the interface, and the same atoms of each slab alone, for up to three pairs of endings. The values are those of the pair with the highest work of separation less the cost of its two cuts, which is the potential's. Band edges are those of the unstrained bulk crystals in HSE06, plus any spin–orbit shift from r²SCAN in VASP, lined up by the atoms' potentials in each slab's middle, and followed to the interface along any field there.", "check_against_measurements": {"summary": "The valence offsets were compared with published measurements on 103 pairs, whatever face was measured, and the conduction offsets on 40, many of them derived from measured gaps. They were 0.91 and 0.93 eV off (root mean square). Half of the valence offsets were within 0.38 eV, but 19 missed by over 1 eV, and the worst by 3.9 eV. Sorted afterwards, those with a face that is said to be made neutral by a partly filled plane, or with a warning of a field, did no better than predicting no change, and those with a gap of over 6 eV were about 1.2 eV off. The work and the dipole are unchecked. About a fifth of the library was added after this comparison: most of its magnets, ordered alloys and semimetals, every crystal of over 24 atoms, and those with Pr, Nd or a noble gas.", "properties": {"valence offset": {"bar": "missed, with a mean error in a change of 0.92 eV, against a bar of 0.35 and 1.76 for predicting no change", "least_change_taken_as_resolved": "0.95 eV"}, "conduction offset": {"bar": "missed, with a mean error in a change of 0.70 eV, against a bar of 0.35 and 1.42 for predicting no change", "least_change_taken_as_resolved": "0.95 eV"}}}, "known_limit": "Where our DFT code holds a lanthanide's 4f shell in the core, it uses pslibrary's PAW files with an added f projector. That projector was set by agreement with VASP, so a repeat in VASP isn't wholly independent. Our DFT code often warns that a k-mesh, which is shifted off Γ, lacks the crystal's symmetry. For 107 bulk crystals with that warning, the HSE06 gaps were within 0.1 eV of VASP's. Its effect on the slabs is untested.", "warnings": ["The 4f electrons of Lu are held in the core, as for a trivalent atom, by pslibrary's PAW files with an added f projector that was set by agreement with VASP.", "Nothing tests whether the two crystals would react, or whether this interface could be grown. Other faces, endings or oxygen contents can give very different values."], "substrate": {"formula": "RbLuSe2", "space_group": "R-3m", "lattice_lengths_A": [4.111, 4.111, 23.668], "face": "(10-14)", "cells_in_the_ending": 1, "outer_planes_before_relaxing": "RbLuSe, Se at 0.5 Å", "hse06_gap_eV": 2.65, "r2scan_rvv10_gap_without_spin_orbit_coupling_eV": 2.34, "spin_orbit_coupling_included": true, "bare_ionisation_energy_eV": 4.76, "bare_electron_affinity_eV": 2.1}, "film": {"formula": "ZnTe", "space_group": "F-43m", "lattice_lengths_A": [6.085, 6.085, 6.085], "face": "(110)", "cells_in_the_ending": 1, "outer_planes_before_relaxing": "ZnTe, ZnTe at 2.2 Å", "note": "The lattice lengths are the unstrained crystal's, and the bare levels the strained film's.", "hse06_gap_eV": 2.03, "r2scan_rvv10_gap_without_spin_orbit_coupling_eV": 1.83, "spin_orbit_coupling_included": true, "bare_ionisation_energy_eV": 5.35, "bare_electron_affinity_eV": 3.32}, "fit": "3 cells of ZnTe(110) on 2 of RbLuSe₂(10-14), with [1-10] along [1-210], in 75.7 Å² and 102 atoms; the film is strained by +0.9% and −4.5% in the plane and +0.8% along its normal", "values": {"valence_offset_eV": 0.38, "conduction_offset_eV": -0.24, "work_of_separation_J_per_m2": 0.38, "shortest_distance_across_A": 2.49, "interface_dipole_eV": 0.97, "alignment": "straddling (type I), with the lower conduction edge in ZnTe and the higher valence edge in ZnTe"}, "standard_errors": {}, "definitions": {"valence_offset_eV": "The film's valence edge less the substrate's.", "conduction_offset_eV": "The film's conduction edge less the substrate's.", "work_of_separation_J_per_m2": "The energy to part the interface into two relaxed slabs, with the film still strained.", "shortest_distance_across_A": "The shortest distance between an atom of the substrate and one of the film.", "interface_dipole_eV": "How far joining raises the film's levels against the substrate's, from where a common vacuum level puts them."}, "search": ["the learned potential PET-MAD, with D3's dispersion, relaxed 32 placings, and has a work of separation of 0.44 J/m² for this one", "RbLuSe₂ ends, before relaxing and in one cell of its face, in RbLuSe, Se at 0.5 Å", "ZnTe ends, before relaxing and in one cell of its face, in ZnTe, ZnTe at 2.2 Å"], "other_endings": [], "bonding": "shortest distance across 2.49 Å (Zn–Se, the film's atom first); contacts within 1.17 times their covalent radii and 0.7 Å of both atoms' shortest: Zn–Se 2.6 per nm² at 2.49–2.54 Å, Te–Lu 2.6 per nm² at 3.15–3.17 Å, Te–Rb 2.6 per nm² at 3.31–3.58 Å", "structure": {"cell_A": [[4.111, 0.0, 0.0], [0.0, 18.415, 0.0], [0.0, 0.0, 50.4]], "symbols": "Se Rb Lu Se Se Rb Lu Se Se Rb Lu Se Se Rb Lu Se Se Rb Lu Se Se Rb Lu Se Se Rb Lu Se Se Rb Lu Se Se Rb Lu Se Se Rb Lu Se Se Rb Lu Se Se Rb Lu Se Zn Te Zn Te Zn Te Zn Te Zn Te Zn Te Zn Te Zn Te Zn Te Zn Te Zn Te Zn Te Zn Te Zn Te Zn Te Zn Te Zn Te Zn Te Zn Te Zn Te Zn Te Zn Te Zn Te Zn Te Zn Te Zn Te Zn Te", "substrate_atoms": 48, "positions_from_the_learned_potential_A": [[0.0, 2.72, 7.19], [2.06, 18.36, 7.17], [2.06, 4.48, 7.71], [0.0, 6.46, 7.66], [2.06, 4.55, 10.4], [0.0, 1.83, 10.46], [4.11, 6.52, 10.49], [2.05, 8.41, 10.7], [4.11, 6.39, 13.33], [2.06, 3.7, 13.56], [2.06, 8.3, 13.56], [4.11, 1.02, 13.79], [2.06, 8.22, 16.38], [4.11, 5.54, 16.61], [4.11, 0.93, 16.61], [2.06, 2.85, 16.84], [4.11, 0.82, 19.47], [2.05, 7.48, 19.74], [2.03, 2.78, 19.72], [4.09, 4.73, 19.87], [2.0, 2.79, 22.55], [3.54, 18.3, 22.63], [4.08, 4.71, 22.67], [2.05, 6.69, 22.93], [0.0, 11.93, 7.19], [2.06, 9.16, 7.17], [2.06, 13.69, 7.71], [0.0, 15.67, 7.66], [2.06, 13.75, 10.4], [0.0, 11.04, 10.46], [4.11, 15.72, 10.49], [2.05, 17.62, 10.7], [4.11, 15.59, 13.33], [2.06, 12.91, 13.56], [2.06, 17.51, 13.56], [4.11, 10.22, 13.79], [2.06, 17.43, 16.38], [4.11, 14.74, 16.61], [4.11, 10.14, 16.61], [2.06, 12.06, 16.84], [0.0, 10.02, 19.37], [2.04, 16.47, 19.75], [2.05, 11.88, 19.62], [0.01, 13.86, 19.95], [2.08, 11.5, 22.31], [0.02, 9.25, 23.63], [0.03, 13.33, 22.71], [2.08, 15.15, 23.42], [2.18, 12.99, 42.45], [0.12, 17.85, 43.23], [0.13, 16.57, 40.94], [2.18, 14.96, 40.8], [2.19, 1.18, 38.64], [0.13, 18.0, 38.7], [0.13, 16.55, 36.51], [2.19, 14.95, 36.51], [2.19, 13.48, 34.34], [0.13, 18.02, 34.34], [0.13, 16.55, 32.17], [2.19, 14.95, 32.17], [2.19, 13.41, 30.01], [0.13, 18.01, 30.07], [0.18, 16.52, 27.95], [2.23, 14.99, 27.9], [2.13, 13.86, 25.54], [0.36, 17.98, 25.77], [2.18, 0.71, 42.45], [0.12, 5.57, 43.23], [0.13, 4.29, 40.94], [2.18, 2.68, 40.8], [2.19, 7.32, 38.64], [0.13, 5.72, 38.7], [0.13, 4.27, 36.51], [2.19, 2.68, 36.51], [2.19, 1.2, 34.34], [0.13, 5.75, 34.34], [0.13, 4.27, 32.17], [2.19, 2.68, 32.17], [2.18, 1.11, 30.15], [0.13, 5.89, 30.05], [0.13, 4.24, 28.08], [2.2, 2.71, 28.12], [2.42, 0.89, 26.4], [0.05, 5.24, 25.72], [2.18, 6.85, 42.45], [0.12, 11.71, 43.23], [0.13, 10.43, 40.94], [2.18, 8.82, 40.8], [2.19, 13.46, 38.64], [0.13, 11.86, 38.7], [0.13, 10.41, 36.51], [2.19, 8.82, 36.51], [2.19, 7.34, 34.34], [0.13, 11.89, 34.34], [0.13, 10.41, 32.17], [2.19, 8.82, 32.17], [2.18, 7.5, 29.86], [0.13, 11.79, 29.91], [0.1, 10.44, 27.6], [2.15, 8.75, 27.43], [2.1, 6.75, 25.48], [0.08, 12.23, 25.6]], "relaxed_positions_A": [[0.0, 2.72, 7.19], [2.06, 18.36, 7.17], [2.06, 4.48, 7.71], [0.0, 6.46, 7.66], [2.06, 4.55, 10.4], [0.0, 1.83, 10.46], [4.11, 6.52, 10.49], [2.05, 8.41, 10.7], [4.11, 6.39, 13.33], [2.06, 3.7, 13.56], [2.06, 8.3, 13.56], [4.11, 1.02, 13.79], [2.06, 8.22, 16.38], [4.11, 5.54, 16.61], [4.11, 0.93, 16.61], [2.06, 2.85, 16.84], [4.1, 0.85, 19.46], [2.05, 7.49, 19.72], [2.03, 2.79, 19.69], [4.09, 4.72, 19.88], [2.0, 2.81, 22.54], [3.59, 18.32, 22.63], [4.08, 4.7, 22.63], [2.05, 6.67, 22.92], [0.0, 11.93, 7.19], [2.06, 9.16, 7.17], [2.06, 13.69, 7.71], [0.0, 15.67, 7.66], [2.06, 13.75, 10.4], [0.0, 11.04, 10.46], [4.11, 15.72, 10.49], [2.05, 17.62, 10.7], [4.11, 15.59, 13.33], [2.06, 12.91, 13.56], [2.06, 17.51, 13.56], [4.11, 10.22, 13.79], [2.06, 17.43, 16.38], [4.11, 14.74, 16.61], [4.11, 10.14, 16.61], [2.06, 12.06, 16.84], [0.0, 10.04, 19.38], [2.04, 16.51, 19.72], [2.06, 11.9, 19.61], [0.01, 13.87, 19.95], [2.08, 11.56, 22.3], [0.01, 9.27, 23.53], [0.03, 13.38, 22.68], [2.09, 15.15, 23.45], [2.18, 12.99, 42.49], [0.12, 17.84, 43.27], [0.13, 16.56, 40.98], [2.19, 14.95, 40.84], [2.19, 1.18, 38.68], [0.13, 17.99, 38.74], [0.13, 16.54, 36.55], [2.19, 14.95, 36.55], [2.19, 13.47, 34.38], [0.13, 18.02, 34.38], [0.13, 16.54, 32.21], [2.19, 14.95, 32.21], [2.2, 13.41, 30.03], [0.13, 18.0, 30.1], [0.17, 16.52, 27.97], [2.22, 14.98, 27.91], [2.13, 13.81, 25.55], [0.35, 17.98, 25.8], [2.18, 0.71, 42.49], [0.12, 5.57, 43.27], [0.13, 4.29, 40.98], [2.19, 2.68, 40.84], [2.19, 7.32, 38.68], [0.13, 5.72, 38.74], [0.13, 4.27, 36.55], [2.19, 2.67, 36.55], [2.19, 1.2, 34.38], [0.13, 5.74, 34.38], [0.13, 4.27, 32.21], [2.19, 2.67, 32.21], [2.18, 1.11, 30.18], [0.14, 5.89, 30.1], [0.13, 4.26, 28.12], [2.2, 2.71, 28.16], [2.4, 0.9, 26.43], [0.05, 5.2, 25.74], [2.18, 6.85, 42.49], [0.12, 11.71, 43.27], [0.13, 10.43, 40.98], [2.19, 8.82, 40.84], [2.19, 13.46, 38.68], [0.13, 11.85, 38.74], [0.13, 10.4, 36.55], [2.19, 8.81, 36.55], [2.19, 7.34, 34.38], [0.13, 11.88, 34.38], [0.13, 10.4, 32.21], [2.19, 8.81, 32.21], [2.19, 7.5, 29.86], [0.14, 11.78, 29.95], [0.1, 10.43, 27.63], [2.15, 8.74, 27.44], [2.1, 6.71, 25.45], [0.08, 12.18, 25.62]], "largest_force_eV_per_A": 0.027}, "run_times": ["structure search with the learned potential PET-MAD and D3 (102 atoms): 221 s on 16 vCPUs (AMD EPYC).", "r²SCAN+rVV10 potentials and edges of a bulk crystal in our DFT code (4 atoms): 6 s on 16 vCPUs (AMD EPYC).", "HSE06 band edges of a bulk crystal in our DFT code (4 atoms): 39 s on 16 vCPUs (AMD EPYC).", "r²SCAN+rVV10 potentials and edges of a bulk crystal in our DFT code (2 atoms): 4 s on 16 vCPUs (AMD EPYC).", "HSE06 band edges of a bulk crystal in our DFT code (2 atoms): 26 s on 16 vCPUs (Intel Xeon).", "r²SCAN+rVV10 relaxation of a slab in our DFT code, 2 runs (48 to 102 atoms): 139 to 3,322 s each on 16 vCPUs (AMD EPYC).", "r²SCAN+rVV10 single point of a slab in our DFT code, 2 runs (48 to 102 atoms): 127 to 2,719 s each on 16 vCPUs (Intel Xeon).", "r²SCAN+rVV10 relaxation of a slab in our DFT code (54 atoms): 34 s on 16 vCPUs (AMD EPYC).", "r²SCAN+rVV10 single point of a slab in our DFT code (54 atoms): 61 s on 16 vCPUs (AMD EPYC)."]}